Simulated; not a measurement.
{"formula": "Pb2IrF8", "space_group": "C2/m", "property": "a calculation that gave no result", "of": {"calculation": "magnetocrystalline anisotropy", "settings": {"functional": "r2SCAN", "self-consistent": false}}, "method": {"name": "magnetocrystalline anisotropy, for the crystal as relaxed in r²SCAN", "program": "dft"}, "notes": ["The remaining notes are on the crystal's structure and ground state.", "The magnetic orders were compared without spin–orbit coupling, which is strong on Ir, and can change which is lowest.", "r²SCAN can choose the wrong magnetic order, or give one to a crystal that really has none."], "caution": "The crystal's structure or ground state is in some doubt; see the notes after the results.", "structure": {"cell": {"a": 10.451, "b": 7.632, "c": 4.764, "beta": 109.14}, "sites": [["Pb", "4i", 0.3436, 0, 0.6529], ["Ir", "2a", 0, 0, 0], ["F", "4i", 0.1176, 0, 0.766], ["F", "4i", 0.4183, 0, 0.1888], ["F", "8j", 0.12, 0.1788, 0.2489]], "relaxed_in": "r²SCAN", "starting_structure": "a guess, made by putting other elements into another crystal's structure, and relaxing or resizing it with learned potentials"}, "ground_state": {"method": "r²SCAN", "program": "dft", "energy_above_hull_meV_per_atom": 3, "magnetic_order": "ferromagnetic", "kind_of_order_is_decided_in_this_method": false}, "notes_on_the_results": {"notes": ["The anisotropy is not settled, since second variation couldn't be solved, and self-consistent runs alone aren't made for an order of so low a symmetry. The finest k-mesh has 105 points, with a smearing of 0.05 eV.", "The remaining notes are on the crystal's structure and ground state.", "Learned potentials relaxed some other structures of this formula and put them higher, and DFT didn't calculate them, so one may still be lower.", "The magnetic order is undecided, since the lowest states are too close to rank with confidence.", "Without a U, the gap in r²SCAN of a compound with moments on an open d shell can be several times too narrow."]}, "run_times": {"this_calculation": ["r²SCAN single point with force-theorem magnetic anisotropy, stopped by an error (11 atoms, 105 k-points, spin-polarised): 14 s on 16 vCPUs (AMD EPYC).", "r²SCAN single point (11 atoms, 105 k-points, spin-polarised): 51 s on 4 vCPUs (Intel Xeon).", "pymatgen, Ewald sums of magnetic dipoles: 2 s on 4 vCPUs (AMD EPYC).", "Together these used 7.3 vCPU-minutes."]}}